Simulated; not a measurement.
{"series": "Ordered monolayers: R–OH → RO* + ½ H₂; bare Au(111); 3.92 molecules per nm²", "what_changes": "the tail", "about": "These values are gathered from the members' own records, and the series may have further members that aren't given here. A pair of members is compared in the methods that have both. The methods disagree on it if two put it in opposite orders, each by more than any stated margin, and it's otherwise too close to tell if one is within that margin. Signs are counted likewise. A percentage is null where the mean size is within the margin. Agreement between methods doesn't show that they're right.", "quantities": [{"quantity": "the energy of the equation, per molecule, in eV", "methods_and_checks": ["Plane-wave PAW DFT in VASP 6.6.1, at 0 K with no vibrations. rev-vdW-DF2 relaxed the structures, and r²SCAN+rVV10, optB88-vdW and BEEF-vdW are single points on those. These calculations missed our marks against measured monolayers, as their changes of work function are off by 69 to 87%, mostly too negative, and their energies are unchecked. A second, harder search of 55 random layers found a packing over 0.1 eV lower for 3 of them, by up to 0.3 eV (16%). It moved their changes of work function, which depend strongly on the packing, by about 0.14 eV (12%) on average, and by up to 1.6 eV."], "members": [{"member": "R = butyl", "rev-vdW-DF2": 0.57, "r²SCAN+rVV10": 0.53, "optB88-vdW": 0.44, "BEEF-vdW": 0.96}, {"member": "R = phenyl", "rev-vdW-DF2": 0.42, "r²SCAN+rVV10": 0.37, "optB88-vdW": 0.26, "BEEF-vdW": 0.81}, {"member": "R = octyl", "rev-vdW-DF2": 0.29, "r²SCAN+rVV10": 0.24, "optB88-vdW": 0.01, "BEEF-vdW": 0.78}, {"member": "R = dodecyl", "rev-vdW-DF2": -0.09, "r²SCAN+rVV10": -0.15, "optB88-vdW": -0.51, "BEEF-vdW": 0.48}, {"member": "R = octadecyl", "rev-vdW-DF2": -0.62, "r²SCAN+rVV10": -0.7, "optB88-vdW": -1.26, "BEEF-vdW": 0.07}], "agreement": {"margin": 0.1, "all methods": {"on_each_member's_sign": {"agree": 2, "disagree": 1, "too_close_to_tell": 2}, "on_each_pair's_order": {"agree": 9, "disagree": 0, "too_close_to_tell": 1}}, "r²SCAN+rVV10 against rev-vdW-DF2": {"on_each_member's_sign": {"agree": 4, "disagree": 0, "too_close_to_tell": 1}, "on_each_pair's_order": {"agree": 10, "disagree": 0}, "mean_difference": -0.056, "mean_absolute_difference_as_percent_of_the_mean_size": 14.1, "mean_absolute_difference_in_changes_between_members_as_percent_of_their_mean_size": 3.1}, "optB88-vdW against rev-vdW-DF2": {"on_each_member's_sign": {"agree": 3, "disagree": 0, "too_close_to_tell": 2}, "on_each_pair's_order": {"agree": 10, "disagree": 0}, "mean_difference": -0.326, "mean_absolute_difference_as_percent_of_the_mean_size": 81.9, "mean_absolute_difference_in_changes_between_members_as_percent_of_their_mean_size": 44.3}, "BEEF-vdW against rev-vdW-DF2": {"on_each_member's_sign": {"agree": 3, "disagree": 0, "too_close_to_tell": 2}, "on_each_pair's_order": {"agree": 9, "disagree": 0, "too_close_to_tell": 1}, "mean_difference": 0.506, "mean_absolute_difference_as_percent_of_the_mean_size": 127.1, "mean_absolute_difference_in_changes_between_members_as_percent_of_their_mean_size": 27.0}}}, {"quantity": "the change of work function, in eV", "methods_and_checks": ["Plane-wave PAW DFT in VASP 6.6.1, at 0 K with no vibrations. rev-vdW-DF2 relaxed the structures, and r²SCAN+rVV10, optB88-vdW and BEEF-vdW are single points on those. These calculations missed our marks against measured monolayers, as their changes of work function are off by 69 to 87%, mostly too negative, and their energies are unchecked. A second, harder search of 55 random layers found a packing over 0.1 eV lower for 3 of them, by up to 0.3 eV (16%). It moved their changes of work function, which depend strongly on the packing, by about 0.14 eV (12%) on average, and by up to 1.6 eV."], "members": [{"member": "R = butyl", "rev-vdW-DF2": -1.02, "r²SCAN+rVV10": -0.9, "optB88-vdW": -0.97, "BEEF-vdW": -0.81}, {"member": "R = phenyl", "rev-vdW-DF2": -0.64, "r²SCAN+rVV10": -0.46, "optB88-vdW": -0.58, "BEEF-vdW": -0.4}, {"member": "R = octyl", "rev-vdW-DF2": -0.77, "r²SCAN+rVV10": -0.64, "optB88-vdW": -0.72, "BEEF-vdW": -0.56}, {"member": "R = dodecyl", "rev-vdW-DF2": -0.76, "r²SCAN+rVV10": -0.63, "optB88-vdW": -0.73, "BEEF-vdW": -0.55}, {"member": "R = octadecyl", "rev-vdW-DF2": -0.82, "r²SCAN+rVV10": -0.69, "optB88-vdW": -0.78, "BEEF-vdW": -0.61}], "agreement": {"margin": 0.3, "all methods": {"on_each_member's_sign": {"agree": 5, "disagree": 0}, "on_each_pair's_order": {"agree": 1, "disagree": 0, "too_close_to_tell": 9}}, "r²SCAN+rVV10 against rev-vdW-DF2": {"on_each_member's_sign": {"agree": 5, "disagree": 0}, "on_each_pair's_order": {"agree": 1, "disagree": 0, "too_close_to_tell": 9}, "mean_difference": 0.138, "mean_absolute_difference_as_percent_of_the_mean_size": 17.2, "mean_absolute_difference_in_changes_between_members_as_percent_of_their_mean_size": null}, "optB88-vdW against rev-vdW-DF2": {"on_each_member's_sign": {"agree": 5, "disagree": 0}, "on_each_pair's_order": {"agree": 1, "disagree": 0, "too_close_to_tell": 9}, "mean_difference": 0.046, "mean_absolute_difference_as_percent_of_the_mean_size": 5.7, "mean_absolute_difference_in_changes_between_members_as_percent_of_their_mean_size": null}, "BEEF-vdW against rev-vdW-DF2": {"on_each_member's_sign": {"agree": 5, "disagree": 0}, "on_each_pair's_order": {"agree": 1, "disagree": 0, "too_close_to_tell": 9}, "mean_difference": 0.216, "mean_absolute_difference_as_percent_of_the_mean_size": 26.9, "mean_absolute_difference_in_changes_between_members_as_percent_of_their_mean_size": null}}}]}